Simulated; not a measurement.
{"material": "I-42d CuAlSe₂(110) on Fm-3m PbSe(110)", "family": "junctions of semiconductors and insulators", "design": {"substrate": "PbSe", "film": "CuAlSe2", "fit": 1}, "method": "One abrupt interface between two stoichiometric slabs in vacuum, at 0 K, with the film strained to the substrate. Indices are on the axes of each space group's standard setting. Each crystal was relaxed beforehand in r²SCAN+rVV10 in VASP. The learned potential PET-MAD ranked its faces and endings, and with D3 chose the arrangement, and but for magnetic metals and some other magnets set the film's thinning and inner displacements and each slab's far face, which DFT holds as they are. r²SCAN+rVV10 in our DFT code (PAW, 480 eV, dipole correction) relaxed up to 6 Å on each side of the interface, and the same atoms of each slab alone, for up to three pairs of endings. The values are those of the pair with the highest work of separation less the cost of its two cuts, which is the potential's less what the bare slabs gain in DFT. Band edges are those of the unstrained bulk crystals in HSE06, plus any spin–orbit shift, lined up by the atoms' potentials in each slab's middle, and followed to the interface along any field there. The spin–orbit shifts of PbSe are HSE06's own, on that build. They're how far the whole zone's edges move, against the mean potential, when the coupling is turned on. The spin–orbit shifts of CuAlSe₂ are from r²SCAN in VASP.", "check_against_measurements": {"summary": "The valence offsets were compared with published measurements on 103 pairs, whatever face was measured, and the conduction offsets on 40, many of them derived from measured gaps. They were 0.91 and 0.93 eV off (root mean square). Half of the valence offsets were within 0.38 eV, but 19 missed by over 1 eV, and the worst by 3.9 eV. Sorted afterwards, those with a face that is said to be made neutral by a partly filled plane, or with a warning of a field, did no better than predicting no change, and those with a gap of over 6 eV were about 1.2 eV off. The work and the dipole are unchecked. About a fifth of the library was added after this comparison: most of its magnets, ordered alloys and semimetals, every crystal of over 24 atoms, and those with Pr, Nd or a noble gas.", "properties": {"valence offset": {"bar": "missed, with a mean error in a change of 0.92 eV, against a bar of 0.35 and 1.76 for predicting no change", "least_change_taken_as_resolved": "0.95 eV"}, "conduction offset": {"bar": "missed, with a mean error in a change of 0.70 eV, against a bar of 0.35 and 1.42 for predicting no change", "least_change_taken_as_resolved": "0.95 eV"}}}, "known_limit": "Our DFT code often warns that a k-mesh, which is shifted off Γ, lacks the crystal's symmetry. For 107 bulk crystals with that warning, the HSE06 gaps were within 0.1 eV of VASP's. Its effect on the slabs is untested.", "warnings": ["Nothing tests how far the two crystals would react in time, or whether this interface could be grown. Other faces, endings or oxygen contents can give very different values."], "caution": "Some of these results are doubtful; see the notes after them.", "substrate": {"formula": "PbSe", "space_group": "Fm-3m", "lattice_lengths_A": [6.145, 6.145, 6.145], "face": "(110)", "cells_in_the_ending": 1, "outer_planes_before_relaxing": "PbSe, PbSe at 2.2 Å", "on_the_relaxed_bare_face": "each element's outermost atom lies at a depth of 0.0 Å for Se and 0.0 Å for Pb", "hse06_gap_eV": 0.15, "r2scan_rvv10_gap_without_spin_orbit_coupling_eV": 0.57, "spin_orbit_coupling_included": true, "bare_ionisation_energy_eV": 4.62, "bare_electron_affinity_eV": 4.46}, "film": {"formula": "CuAlSe2", "space_group": "I-42d", "lattice_lengths_A": [5.575, 5.575, 11.013], "face": "(110)", "cells_in_the_ending": 1, "outer_planes_before_relaxing": "CuAlSe₂, CuAlSe₂ at 2.0 Å", "on_the_relaxed_bare_face": "each element's outermost atom lies at a depth of 0.0 Å for Se, 1.1 Å for Al and 1.2 Å for Cu", "note": "The lattice lengths are the unstrained crystal's, and the bare levels the strained film's.", "hse06_gap_eV": 2.31, "r2scan_rvv10_gap_without_spin_orbit_coupling_eV": 1.52, "spin_orbit_coupling_included": true, "bare_ionisation_energy_eV": 5.9, "bare_electron_affinity_eV": 3.59}, "fit": "2 cells of CuAlSe₂(110) on 3 of PbSe(110), with [1-10] along [1-1-2], in 80.1 Å² and 162 atoms; the film is strained by −3.4% and −4.5% in the plane and +3.4% along its normal", "values": {"valence_offset_eV": -0.18, "conduction_offset_eV": 1.98, "work_of_separation_J_per_m2": 0.55, "shortest_distance_across_A": 2.43, "interface_dipole_eV": 1.1, "alignment": "straddling (type I), with the lower conduction edge in PbSe and the higher valence edge in PbSe"}, "standard_errors": {}, "definitions": {"valence_offset_eV": "The film's valence edge less the substrate's.", "conduction_offset_eV": "The film's conduction edge less the substrate's.", "work_of_separation_J_per_m2": "The energy to part the interface into two relaxed slabs, with the film still strained.", "shortest_distance_across_A": "The shortest distance between an atom of the substrate and one of the film.", "interface_dipole_eV": "How far joining raises the film's levels against the substrate's, from where a common vacuum level puts them."}, "search": ["the learned potential PET-MAD, with D3's dispersion, relaxed 32 placings, and has a work of separation of 0.56 J/m² for this one", "PbSe ends, before relaxing and in one cell of its face, in PbSe, PbSe at 2.2 Å", "CuAlSe₂ ends, before relaxing and in one cell of its face, in CuAlSe₂, CuAlSe₂ at 2.0 Å"], "other_endings": [], "bonding": "shortest distance across 2.43 Å (Al–Se, the film's atom first); contacts within 1.17 times their covalent radii and 0.7 Å of both atoms' shortest: Al–Se 2.5 per nm² at 2.43–2.44 Å, Se–Pb 2.5 per nm² at 2.84–3.04 Å", "structure": {"cell_A": [[4.345, 6.145, 0.0], [-8.69, 6.145, 0.0], [0.0, 0.0, 60.48]], "symbols": "Pb Se Pb Se Pb Se Pb Se Pb Se Pb Se Pb Se Pb Se Pb Se Pb Se Pb Se Pb Se Pb Se Pb Se Pb Se Pb Se Pb Se Pb Se Pb Se Pb Se Pb Se Pb Se Pb Se Pb Se Pb Se Pb Se Pb Se Pb Se Pb Se Pb Se Pb Se Pb Se Pb Se Se Cu Al Se Se Cu Al Se Se Cu Al Se Se Cu Al Se Se Cu Al Se Se Cu Al Se Se Cu Al Se Se Cu Al Se Se Cu Al Se Se Cu Al Se Se Cu Al Se Se Cu Al Se Se Cu Al Se Se Cu Al Se Se Cu Al Se Se Cu Al Se Se Cu Al Se Se Cu Al Se Se Cu Al Se Se Cu Al Se Se Cu Al Se Se Cu Al Se Se Cu Al Se Se Cu Al Se", "substrate_atoms": 66, "positions_from_the_learned_potential_A": [[-4.34, 6.34, 6.67], [-4.35, 9.13, 6.63], [-2.18, 9.23, 8.58], [-2.17, 6.14, 8.6], [-4.34, 6.17, 10.99], [-4.34, 9.18, 10.99], [-2.17, 9.22, 13.07], [-2.17, 6.14, 13.07], [-4.35, 6.14, 15.24], [-4.35, 9.22, 15.24], [-2.17, 9.22, 17.41], [-2.17, 6.14, 17.41], [-4.35, 6.14, 19.59], [-4.35, 9.22, 19.59], [-2.17, 9.22, 21.76], [-2.17, 6.14, 21.76], [-4.37, 6.13, 23.9], [-4.5, 9.21, 23.95], [-2.09, 9.26, 26.1], [-2.23, 6.14, 26.42], [-4.32, 6.18, 28.52], [-3.82, 9.12, 28.49], [0.0, 0.2, 6.67], [-0.0, 2.99, 6.63], [2.17, 3.08, 8.58], [-6.52, 6.14, 8.6], [0.0, 0.03, 10.99], [0.0, 3.04, 10.99], [2.17, 3.07, 13.07], [-6.52, 6.14, 13.07], [0.0, 0.0, 15.24], [0.0, 3.07, 15.24], [2.17, 3.07, 17.41], [-6.52, 6.14, 17.41], [0.0, 0.0, 19.59], [0.0, 3.07, 19.59], [2.17, 3.07, 21.76], [-6.52, 6.14, 21.76], [-0.02, 0.04, 23.94], [0.14, 3.07, 23.95], [-6.47, 9.25, 26.07], [-6.44, 6.21, 26.28], [-0.06, 0.06, 28.16], [-0.46, 2.94, 28.75], [0.0, 6.34, 6.67], [-0.0, 9.13, 6.63], [-2.18, 3.08, 8.58], [2.17, 6.14, 8.6], [0.0, 6.17, 10.99], [0.0, 9.18, 10.99], [-2.17, 3.07, 13.07], [2.17, 6.14, 13.07], [0.0, 6.14, 15.24], [-4.35, 3.07, 15.24], [-2.17, 3.07, 17.41], [2.17, 6.14, 17.41], [0.0, 6.14, 19.59], [-4.35, 3.07, 19.59], [-2.17, 3.07, 21.76], [2.17, 6.14, 21.76], [0.03, 6.17, 23.91], [-4.3, 3.08, 23.84], [-2.17, 3.09, 26.26], [2.11, 6.14, 26.0], [-0.02, 6.31, 28.31], [-0.03, 9.18, 27.92], [-0.55, 2.92, 53.85], [1.26, 3.73, 52.68], [-0.84, 0.94, 52.76], [-4.98, 5.99, 53.39], [-1.66, 5.8, 51.31], [-1.31, 3.34, 51.62], [-5.97, 6.61, 51.34], [-3.69, 2.83, 51.24], [-4.89, 5.92, 49.31], [-0.45, 0.47, 49.28], [1.72, 3.57, 49.28], [-0.52, 2.84, 49.32], [-3.79, 2.82, 47.27], [-5.87, 6.61, 47.26], [-1.55, 3.55, 47.26], [-1.61, 5.91, 47.25], [-0.52, 2.83, 45.24], [1.74, 3.53, 45.22], [-0.47, 0.48, 45.22], [-4.87, 5.89, 45.21], [-1.61, 5.9, 43.2], [-1.52, 3.53, 43.18], [-5.9, 6.63, 43.18], [-3.78, 2.83, 43.17], [-4.87, 5.9, 41.16], [-0.44, 0.46, 41.14], [1.71, 3.55, 41.15], [-0.53, 2.82, 41.13], [-3.79, 2.82, 39.12], [-5.87, 6.61, 39.11], [-1.55, 3.55, 39.11], [-1.61, 5.91, 39.09], [-0.52, 2.83, 37.09], [1.74, 3.53, 37.07], [-0.47, 0.48, 37.07], [-4.87, 5.89, 37.06], [-1.6, 5.88, 35.06], [-1.54, 3.51, 35.02], [-5.89, 6.64, 35.05], [-3.81, 2.83, 35.05], [-4.71, 5.9, 33.12], [-0.34, 0.5, 32.94], [1.65, 3.54, 33.03], [-0.6, 2.87, 32.93], [-3.85, 2.8, 31.03], [0.01, 6.73, 31.68], [-1.58, 3.51, 30.81], [-1.9, 5.87, 30.64], [-2.72, 9.06, 53.85], [-5.26, 3.73, 52.68], [-3.01, 7.09, 52.76], [1.54, 5.99, 53.39], [-8.18, 5.8, 51.31], [-3.48, 9.49, 51.62], [0.55, 6.61, 51.34], [-5.86, 8.98, 51.24], [1.63, 5.92, 49.31], [-2.62, 6.61, 49.28], [-4.8, 3.57, 49.28], [-2.7, 8.99, 49.32], [-5.96, 8.97, 47.27], [0.65, 6.61, 47.26], [-3.72, 9.7, 47.26], [-8.13, 5.91, 47.25], [-2.7, 8.98, 45.24], [-4.78, 3.53, 45.22], [-2.64, 6.63, 45.22], [1.64, 5.89, 45.21], [-8.13, 5.9, 43.2], [-3.69, 9.68, 43.18], [0.62, 6.63, 43.18], [-5.95, 8.98, 43.17], [1.65, 5.9, 41.16], [-2.61, 6.6, 41.14], [-4.81, 3.55, 41.15], [-2.7, 8.97, 41.13], [-5.96, 8.97, 39.12], [0.65, 6.61, 39.11], [-3.72, 9.7, 39.11], [-8.13, 5.91, 39.09], [-2.7, 8.98, 37.09], [-4.78, 3.53, 37.07], [-2.64, 6.63, 37.07], [1.64, 5.89, 37.06], [-8.13, 5.88, 35.04], [-3.66, 9.64, 34.97], [0.63, 6.63, 35.05], [-5.95, 8.98, 35.04], [1.7, 5.91, 33.07], [-2.37, 6.59, 32.89], [-4.84, 3.53, 33.02], [-2.74, 8.95, 32.87], [-6.17, 9.11, 30.94], [-6.11, 6.87, 31.58], [-3.88, 9.7, 30.84], [-8.08, 5.89, 30.9]], "relaxed_positions_A": [[-4.34, 6.34, 6.67], [-4.35, 9.13, 6.63], [-2.18, 9.23, 8.58], [-2.17, 6.14, 8.6], [-4.34, 6.17, 10.99], [-4.34, 9.18, 10.99], [-2.17, 9.22, 13.07], [-2.17, 6.14, 13.07], [-4.35, 6.14, 15.24], [-4.35, 9.22, 15.24], [-2.17, 9.22, 17.41], [-2.17, 6.14, 17.41], [-4.35, 6.14, 19.59], [-4.35, 9.22, 19.59], [-2.17, 9.22, 21.76], [-2.17, 6.14, 21.76], [-4.37, 6.14, 23.92], [-4.49, 9.2, 23.93], [-2.1, 9.27, 26.07], [-2.22, 6.14, 26.4], [-4.28, 6.17, 28.53], [-3.81, 9.09, 28.47], [0.0, 0.2, 6.67], [-0.0, 2.99, 6.63], [2.17, 3.08, 8.58], [-6.52, 6.14, 8.6], [0.0, 0.03, 10.99], [0.0, 3.04, 10.99], [2.17, 3.07, 13.07], [-6.52, 6.14, 13.07], [0.0, 0.0, 15.24], [0.0, 3.07, 15.24], [2.17, 3.07, 17.41], [-6.52, 6.14, 17.41], [0.0, 0.0, 19.59], [0.0, 3.07, 19.59], [2.17, 3.07, 21.76], [-6.52, 6.14, 21.76], [-0.0, 0.05, 23.95], [0.13, 3.06, 23.94], [-6.47, 9.25, 26.06], [-6.41, 6.21, 26.24], [-0.04, 0.06, 28.14], [-0.46, 2.93, 28.71], [0.0, 6.34, 6.67], [-0.0, 9.13, 6.63], [-2.18, 3.08, 8.58], [2.17, 6.14, 8.6], [0.0, 6.17, 10.99], [0.0, 9.18, 10.99], [-2.17, 3.07, 13.07], [2.17, 6.14, 13.07], [0.0, 6.14, 15.24], [-4.35, 3.07, 15.24], [-2.17, 3.07, 17.41], [2.17, 6.14, 17.41], [0.0, 6.14, 19.59], [-4.35, 3.07, 19.59], [-2.17, 3.07, 21.76], [2.17, 6.14, 21.76], [0.03, 6.17, 23.91], [-4.32, 3.07, 23.82], [-2.14, 3.12, 26.25], [2.11, 6.12, 25.99], [-0.0, 6.37, 28.31], [-0.03, 9.22, 27.88], [-0.55, 2.91, 53.85], [1.25, 3.72, 52.68], [-0.84, 0.94, 52.76], [-4.98, 5.98, 53.39], [-1.67, 5.79, 51.31], [-1.31, 3.33, 51.62], [-5.98, 6.6, 51.34], [-3.69, 2.83, 51.24], [-4.9, 5.91, 49.31], [-0.45, 0.46, 49.29], [1.72, 3.57, 49.28], [-0.53, 2.84, 49.32], [-3.79, 2.82, 47.28], [-5.87, 6.6, 47.26], [-1.56, 3.55, 47.26], [-1.61, 5.9, 47.25], [-0.53, 2.82, 45.24], [1.73, 3.53, 45.22], [-0.47, 0.47, 45.22], [-4.88, 5.89, 45.21], [-1.62, 5.89, 43.2], [-1.52, 3.53, 43.18], [-5.9, 6.62, 43.19], [-3.78, 2.83, 43.17], [-4.87, 5.9, 41.16], [-0.44, 0.45, 41.15], [1.7, 3.55, 41.15], [-0.53, 2.81, 41.13], [-3.79, 2.82, 39.12], [-5.87, 6.6, 39.11], [-1.56, 3.55, 39.11], [-1.61, 5.9, 39.1], [-0.53, 2.82, 37.09], [1.73, 3.53, 37.07], [-0.47, 0.47, 37.07], [-4.88, 5.89, 37.06], [-1.6, 5.89, 35.03], [-1.55, 3.52, 35.03], [-5.89, 6.63, 35.04], [-3.81, 2.83, 35.05], [-4.72, 5.89, 33.09], [-0.36, 0.51, 32.95], [1.65, 3.53, 33.02], [-0.61, 2.87, 32.92], [-3.85, 2.79, 31.0], [-0.01, 6.72, 31.67], [-1.57, 3.5, 30.79], [-1.9, 5.86, 30.62], [-2.73, 9.05, 53.85], [-5.26, 3.72, 52.68], [-3.02, 7.08, 52.76], [1.53, 5.98, 53.39], [-8.19, 5.79, 51.31], [-3.48, 9.48, 51.62], [0.54, 6.6, 51.34], [-5.86, 8.97, 51.24], [1.62, 5.91, 49.31], [-2.63, 6.61, 49.29], [-4.8, 3.57, 49.28], [-2.7, 8.98, 49.32], [-5.96, 8.96, 47.28], [0.65, 6.6, 47.26], [-3.73, 9.69, 47.26], [-8.13, 5.9, 47.25], [-2.7, 8.97, 45.24], [-4.79, 3.53, 45.22], [-2.64, 6.62, 45.22], [1.64, 5.89, 45.21], [-8.14, 5.89, 43.2], [-3.7, 9.67, 43.18], [0.62, 6.62, 43.19], [-5.96, 8.97, 43.17], [1.65, 5.9, 41.16], [-2.61, 6.6, 41.15], [-4.81, 3.55, 41.15], [-2.7, 8.96, 41.13], [-5.96, 8.96, 39.12], [0.65, 6.6, 39.11], [-3.73, 9.69, 39.11], [-8.13, 5.9, 39.1], [-2.7, 8.97, 37.09], [-4.79, 3.53, 37.07], [-2.64, 6.62, 37.07], [1.64, 5.89, 37.06], [-8.13, 5.88, 35.03], [-3.67, 9.64, 34.97], [0.63, 6.63, 35.05], [-5.95, 8.98, 35.03], [1.7, 5.9, 33.05], [-2.4, 6.59, 32.87], [-4.83, 3.51, 33.0], [-2.75, 8.95, 32.85], [-6.17, 9.08, 30.91], [-6.14, 6.84, 31.54], [-3.89, 9.7, 30.83], [-8.13, 5.89, 30.9]], "largest_force_eV_per_A": 0.042}, "notes_on_the_results": {"warnings": ["Spin–orbit coupling may close or invert PbSe's gap, so its edges may be out by a few tenths of an eV.", "In the slab of CuAlSe₂, the elements' potentials have shifted from the bulk's by amounts that differ by 0.26 eV, and their mean places its edges.", "The comparison with measurements had no search of the whole zone, and took every spin–orbit shift from r²SCAN, so it doesn't test how the edges of PbSe are found here."]}, "run_times": ["structure search with the learned potential PET-MAD and D3 (162 atoms): 336 s on 16 vCPUs (AMD EPYC).", "r²SCAN+rVV10 potentials and edges of a bulk crystal in our DFT code, 2 runs (2 to 8 atoms): 4 to 7 s each on 16 vCPUs (AMD EPYC).", "HSE06 band edges of a bulk crystal in our DFT code, 2 runs (2 to 8 atoms): 6 to 10 s each on 16 vCPUs (AMD EPYC).", "r²SCAN+rVV10 relaxation of a slab in our DFT code, 3 runs (66 to 162 atoms): 38 to 377 s each on 16 vCPUs (AMD EPYC, Intel Xeon).", "r²SCAN+rVV10 single point of a slab in our DFT code, 3 runs (66 to 162 atoms): 62 to 358 s each on 16 vCPUs (AMD EPYC).", "HSE06 band edges of PbSe, at listed points and over the zone, in our DFT code (2 atoms): 9 s on 16 vCPUs (Intel Xeon).", "HSE06 band edges of PbSe over the zone, without and with spin–orbit coupling, each started from r²SCAN, in our DFT code (2 atoms): 41 s on 16 vCPUs (Intel Xeon).", "HSE06 band edges of CuAlSe₂, at listed points and over the zone, in our DFT code (8 atoms): 14 s on 16 vCPUs (AMD EPYC)."]}